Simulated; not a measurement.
{"series": "N replaced by 3 F, on GaN(0001), with three F for every four top Ga atoms", "what_changes": "the coverage", "about": "These values are gathered from the members' own records, and the series may have further members that aren't given here. A pair of members is compared in the methods that have both. The methods disagree on it if two put it in opposite orders, each by more than any stated margin, and it's otherwise too close to tell if one is within that margin. Signs are counted likewise. A percentage is null where the mean size is within the margin. Agreement between methods doesn't show that they're right.", "quantities": [{"quantity": "the mean energy of N(surface) + 3 HF(g) → 3 F(surface) + NH₃(g), in eV", "methods_and_checks": ["r²SCAN+rVV10, on the lowest structures that a search on learned potentials and DFT's relaxations found. A mean or a change counts from the starting surface. RPBE, rev-vdW-DF2 and HSE06 are single points on the r²SCAN+rVV10 structures and lattice, and of those only rev-vdW-DF2 has dispersion. The cell keeps the untreated lattice, so a modified layer can be strained. Energies have no zero-point, thermal or spin–orbit terms, and none is a barrier. These values haven't been checked against measurements."], "members": [{"member": "1.0 per nm², or 1/12 for each (1×1) cell of the unreconstructed face", "note": "Back bonds broken in the cell, besides those of the atoms that were exchanged: 1 (1 of them to the starting surface's bridging OH, NHₓ or F). Added atoms that lie beneath a neighbour: 1. New bonds among the surface's own atoms: 3 Ga–F.", "r²SCAN+rVV10": -3.36, "RPBE": -1.81, "rev-vdW-DF2": -2.68, "HSE06": -2.37}, {"member": "1.9 per nm², or 1/6 for each (1×1) cell of the unreconstructed face", "note": "Back bonds broken in the cell, besides those of the atoms that were exchanged: 0. Added atoms that lie beneath a neighbour: 2. New bonds among the surface's own atoms: 6 Ga–F.", "r²SCAN+rVV10": -3.03, "RPBE": -1.51, "rev-vdW-DF2": -2.33, "HSE06": -2.12}, {"member": "2.9 per nm², or 1/4 for each (1×1) cell of the unreconstructed face", "note": "Back bonds broken in the cell, besides those of the atoms that were exchanged: 1 (1 of them to the starting surface's bridging OH, NHₓ or F). Added atoms that lie beneath a neighbour: 5. Atoms other than H, N, O, S and halogens that lie over 1.2 Å from the starting places that they best match: 1 Ga (up to 6.1 Å; 1 lifted by over 1.5 Å, and at most 2.7). New bonds among the surface's own atoms: 3 Ga–F.", "r²SCAN+rVV10": -3.07, "RPBE": -1.83, "rev-vdW-DF2": -2.39, "HSE06": -2.37}, {"member": "3.8 per nm², or 1/3 for each (1×1) cell of the unreconstructed face", "note": "Back bonds broken in the cell, besides those of the atoms that were exchanged: 2 (2 of them to the starting surface's bridging OH, NHₓ or F). Added atoms that lie beneath a neighbour: 7. Atoms other than H, N, O, S and halogens that lie over 1.2 Å from the starting places that they best match: 1 Ga (up to 6.2 Å; 1 lifted by over 1.5 Å, and at most 2.8). New bonds among the surface's own atoms: 4 Ga–F.", "r²SCAN+rVV10": -2.95, "RPBE": -1.54, "rev-vdW-DF2": -2.22, "HSE06": -2.23}, {"member": "5.7 per nm², or 1/2 for each (1×1) cell of the unreconstructed face", "note": "Back bonds broken in the cell, besides those of the atoms that were exchanged: 3 (2 of them to the starting surface's bridging OH, NHₓ or F). Added atoms that lie beneath a neighbour: 10. Atoms other than H, N, O, S and halogens that lie over 1.2 Å from the starting places that they best match: 4 Ga (up to 4.5 Å; 2 lifted by over 1.5 Å, and at most 4.1). New bonds among the surface's own atoms: 2 Ga–F.", "r²SCAN+rVV10": -2.64, "RPBE": -1.54, "rev-vdW-DF2": -2.0, "HSE06": -2.05}], "agreement": {"margin": 0.03, "all methods": {"on_each_member's_sign": {"agree": 5, "disagree": 0}, "on_each_pair's_order": {"agree": 6, "disagree": 1, "too_close_to_tell": 3}}, "RPBE against r²SCAN+rVV10": {"on_each_member's_sign": {"agree": 5, "disagree": 0}, "on_each_pair's_order": {"agree": 6, "disagree": 0, "too_close_to_tell": 4}, "mean_difference": 1.36, "mean_absolute_difference_as_percent_of_the_mean_size": 45.3, "mean_absolute_difference_in_changes_between_members_as_percent_of_their_mean_size": 75.6}, "rev-vdW-DF2 against r²SCAN+rVV10": {"on_each_member's_sign": {"agree": 5, "disagree": 0}, "on_each_pair's_order": {"agree": 10, "disagree": 0}, "mean_difference": 0.686, "mean_absolute_difference_as_percent_of_the_mean_size": 22.8, "mean_absolute_difference_in_changes_between_members_as_percent_of_their_mean_size": 12.8}, "HSE06 against r²SCAN+rVV10": {"on_each_member's_sign": {"agree": 5, "disagree": 0}, "on_each_pair's_order": {"agree": 8, "disagree": 1, "too_close_to_tell": 1}, "mean_difference": 0.782, "mean_absolute_difference_as_percent_of_the_mean_size": 26.0, "mean_absolute_difference_in_changes_between_members_as_percent_of_their_mean_size": 64.7}}}, {"quantity": "the rise of the vacuum level over the slab's inside, in eV", "methods_and_checks": ["r²SCAN+rVV10, on the lowest structures that a search on learned potentials and DFT's relaxations found. A mean or a change counts from the starting surface. RPBE, rev-vdW-DF2 and HSE06 are single points on the r²SCAN+rVV10 structures and lattice, and of those only rev-vdW-DF2 has dispersion. The cell keeps the untreated lattice, so a modified layer can be strained. Energies have no zero-point, thermal or spin–orbit terms, and none is a barrier. These values haven't been checked against measurements. A rebuilt layer's shift of levels depends on the structure that its search ended in, which all the methods share. In 76 such layers a second search moved it by a mean 22% (0.24 eV) in r²SCAN+rVV10, and by up to 2 eV, with a change of sign. It moved 78 plain overlayers' shifts by a mean 4%, and seven of those by 0.05 to 0.5 eV."], "members": [{"member": "1.0 per nm², or 1/12 for each (1×1) cell of the unreconstructed face", "r²SCAN+rVV10": -0.47, "RPBE": -0.45, "rev-vdW-DF2": -0.44, "HSE06": -0.46}, {"member": "1.9 per nm², or 1/6 for each (1×1) cell of the unreconstructed face", "r²SCAN+rVV10": -0.21, "RPBE": -0.21, "rev-vdW-DF2": -0.2, "HSE06": -0.17}, {"member": "2.9 per nm², or 1/4 for each (1×1) cell of the unreconstructed face", "r²SCAN+rVV10": 0.24, "RPBE": 0.21, "rev-vdW-DF2": 0.2, "HSE06": 0.3}, {"member": "3.8 per nm², or 1/3 for each (1×1) cell of the unreconstructed face", "r²SCAN+rVV10": 0.0, "RPBE": -0.02, "rev-vdW-DF2": -0.03, "HSE06": 0.07}, {"member": "5.7 per nm², or 1/2 for each (1×1) cell of the unreconstructed face", "r²SCAN+rVV10": 0.72, "RPBE": 0.66, "rev-vdW-DF2": 0.64, "HSE06": 0.81}], "agreement": {"margin": 0.03, "all methods": {"on_each_member's_sign": {"agree": 4, "disagree": 0, "too_close_to_tell": 1}, "on_each_pair's_order": {"agree": 10, "disagree": 0}}, "RPBE against r²SCAN+rVV10": {"on_each_member's_sign": {"agree": 4, "disagree": 0, "too_close_to_tell": 1}, "on_each_pair's_order": {"agree": 10, "disagree": 0}, "mean_difference": -0.018, "mean_absolute_difference_as_percent_of_the_mean_size": 7.9, "mean_absolute_difference_in_changes_between_members_as_percent_of_their_mean_size": 6.7}, "rev-vdW-DF2 against r²SCAN+rVV10": {"on_each_member's_sign": {"agree": 4, "disagree": 0, "too_close_to_tell": 1}, "on_each_pair's_order": {"agree": 10, "disagree": 0}, "mean_difference": -0.022, "mean_absolute_difference_as_percent_of_the_mean_size": 11.6, "mean_absolute_difference_in_changes_between_members_as_percent_of_their_mean_size": 9.5}, "HSE06 against r²SCAN+rVV10": {"on_each_member's_sign": {"agree": 4, "disagree": 0, "too_close_to_tell": 1}, "on_each_pair's_order": {"agree": 10, "disagree": 0}, "mean_difference": 0.054, "mean_absolute_difference_as_percent_of_the_mean_size": 16.5, "mean_absolute_difference_in_changes_between_members_as_percent_of_their_mean_size": 6.7}}}, {"quantity": "the energy to take off GaF₃(g), in eV", "methods_and_checks": ["r²SCAN+rVV10. Each value is one local removal from the lowest structure that a search found, with ligands from within 5 Å. What stays behind was only relaxed, so a value is an upper bound, and can jump by several eV between members with the atom that was within reach and how well its hole heals. All the methods share those structures, so their agreement doesn't make such a jump a trend in etching. None has been checked against a measurement. RPBE, rev-vdW-DF2 and HSE06 are single points on the r²SCAN+rVV10 structures and lattice, and of those only rev-vdW-DF2 has dispersion. The cell keeps the untreated lattice, so a modified layer can be strained. Energies have no zero-point, thermal or spin–orbit terms, and none is a barrier."], "members": [{"member": "1.0 per nm², or 1/12 for each (1×1) cell of the unreconstructed face", "note": "Bonds cut: 2 Ga–N and 3 Ga–F. It had 3 of its 3 ligands already.", "r²SCAN+rVV10": 5.25, "RPBE": 3.01, "rev-vdW-DF2": 4.52, "HSE06": 4.03}, {"member": "1.9 per nm², or 1/6 for each (1×1) cell of the unreconstructed face", "note": "Bonds cut: 2 Ga–N and 6 Ga–F. It had 3 of its 3 ligands, but by the net change it left 1 of those behind, and took 1 from other atoms.", "r²SCAN+rVV10": 4.94, "RPBE": 2.5, "rev-vdW-DF2": 4.09, "HSE06": 3.74}, {"member": "2.9 per nm², or 1/4 for each (1×1) cell of the unreconstructed face", "note": "Bonds cut: 4 Ga–F. It had 3 of its 3 ligands already.", "r²SCAN+rVV10": 2.23, "RPBE": 0.11, "rev-vdW-DF2": 1.34, "HSE06": 1.43}, {"member": "3.8 per nm², or 1/3 for each (1×1) cell of the unreconstructed face", "note": "Bonds cut: 4 Ga–F. It had 3 of its 3 ligands already.", "r²SCAN+rVV10": 3.03, "RPBE": 0.82, "rev-vdW-DF2": 2.12, "HSE06": 2.2}, {"member": "5.7 per nm², or 1/2 for each (1×1) cell of the unreconstructed face", "note": "Bonds cut: 4 Ga–F. It had 3 of its 3 ligands already.", "r²SCAN+rVV10": 2.27, "RPBE": 0.38, "rev-vdW-DF2": 1.51, "HSE06": 1.39}], "agreement": {"margin": 0.03, "all methods": {"on_each_member's_sign": {"agree": 5, "disagree": 0}, "on_each_pair's_order": {"agree": 9, "disagree": 1}}, "RPBE against r²SCAN+rVV10": {"on_each_member's_sign": {"agree": 5, "disagree": 0}, "on_each_pair's_order": {"agree": 10, "disagree": 0}, "mean_difference": -2.18, "mean_absolute_difference_as_percent_of_the_mean_size": 61.5, "mean_absolute_difference_in_changes_between_members_as_percent_of_their_mean_size": 14.0}, "rev-vdW-DF2 against r²SCAN+rVV10": {"on_each_member's_sign": {"agree": 5, "disagree": 0}, "on_each_pair's_order": {"agree": 10, "disagree": 0}, "mean_difference": -0.828, "mean_absolute_difference_as_percent_of_the_mean_size": 23.4, "mean_absolute_difference_in_changes_between_members_as_percent_of_their_mean_size": 5.6}, "HSE06 against r²SCAN+rVV10": {"on_each_member's_sign": {"agree": 5, "disagree": 0}, "on_each_pair's_order": {"agree": 9, "disagree": 1}, "mean_difference": -0.986, "mean_absolute_difference_as_percent_of_the_mean_size": 27.8, "mean_absolute_difference_in_changes_between_members_as_percent_of_their_mean_size": 13.9}}}]}